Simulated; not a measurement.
{"formula": "Ca2Pt5Si3", "space_group": "Ibam", "property": "plasma frequency and Fermi velocity", "method": {"name": "r²SCAN", "program": "The DFT code and BoltzTraP2 26.3.1", "known_error": "In our tests on 28 metals, its plasma frequencies missed the measured ones by 13% in the median and were mostly too high, most of all in the magnets Fe and FeSn, at 1.7 and 2.6 times the measured."}, "notes": ["BoltzTraP2 interpolated the bands from 1926 irreducible k-points. The sums over the Fermi surface are at 300 K, without spin–orbit coupling. The plasma frequency is Drude's, unscreened. All electrons are taken to have one mean free path λ, which isn't calculated. Correlations that make electrons heavier are left out."], "values": {"plasma_frequency_eV": 2.74, "rms_fermi_velocity_1e5_m_per_s": 3.06, "resistivity_times_mean_free_path_1e-16_ohm_m2": 22.3, "lowest_plasma_frequency_eV": 2.59, "highest_plasma_frequency_eV": 3.0, "resistivity_times_mean_free_path_along_best_axis_1e-16_ohm_m2": 20.3, "resistivity_times_mean_free_path_along_worst_axis_1e-16_ohm_m2": 24.3}, "structure": {"cell": {"a": 9.532, "b": 13.044, "c": 5.73}, "sites": [["Ca", "8j", 0.2343, 0.3682, 0], ["Pt", "4a", 0, 0, 0.25], ["Pt", "8g", 0, 0.2173, 0.25], ["Pt", "8j", 0.1143, 0.6202, 0], ["Si", "4b", 0.5, 0, 0.25], ["Si", "8j", 0.1414, 0.1129, 0]], "relaxed_in": "r²SCAN", "starting_structure": "a guess, made by putting other elements into another crystal's structure, and relaxing or resizing it with learned potentials"}, "ground_state": {"method": "r²SCAN", "program": "dft", "energy_above_hull_meV_per_atom": 17, "magnetic_order": "none"}, "notes_on_the_results": {"notes": ["The plasma frequency is 3.00 eV along a, 2.62 along b and 2.59 along c, with a root mean square of 2.74. On their own k-mesh, these sums have 0.55 states per eV and atom at the Fermi level.", "The resistivity times λ is 20.3 × 10⁻¹⁶ Ω m² along a, 22.6 along b and 24.3 along c, with a harmonic mean of 22.3."]}, "run_times": {"this_property": ["r²SCAN single point with band energies, 11 runs (20 atoms, 135 k-points): from 12 s (bands at 54 k-points) to 73 s (bands at 320 k-points) on 16 vCPUs (AMD EPYC), summing to 9.4 min.", "BoltzTraP2, band interpolation and Boltzmann transport, 5 runs (20 atoms, 9 bands): from 3 s (54 irreducible k-points) to 23 s (1,926 irreducible k-points) on 4 vCPUs (AMD EPYC), summing to 37 s.", "Together these used 2.5 vCPU-hours."]}}